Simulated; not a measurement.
{"series": "Adsorption of HfCl4 on the hydroxylated (100) faces of Si and Ge, beyond DFT", "what_changes": "the share of Ge", "about": "These values are gathered from the members' own records, and the series may have further members that aren't given here. A pair of members is compared in the methods that have both. The methods disagree on it if two put it in opposite orders, each by more than any stated margin, and it's otherwise too close to tell if one is within that margin. Signs are counted likewise. A percentage is null where the mean size is within the margin. Agreement between methods doesn't show that they're right.", "quantities": [{"quantity": "adsorption energy, in eV", "methods_and_checks": ["Plane-wave PAW DFT, with one adsorbate in a periodic slab's cell. A learned potential proposed the poses, r²SCAN+rVV10 relaxed the best, and the other functionals took its lowest structure, which they relaxed again on metals and left as it was elsewhere, so another form may be lower in them. Each value is for the lowest structure found in which the adsorbate stays whole, counted from the clean slab and the free adsorbate, and is negative for binding. A member that reacted in every start, or in effect in its lowest structure, is missing. Reactions weren't searched for and no barrier was calculated, so a member with no remark on a lower product may be only metastable too. Members can also differ in their cell, as each one's coverage shows, and unlike surfaces in their slab's thickness and in how fully they're ended. The methods beyond DFT are single points on r²SCAN+rVV10's structures. The RPA takes the whole slab and PBEsol's orbitals, and rSE adds renormalised single excitations. A CCSD(T)-corrected value is RPA+rSE's on the slab, or failing that r²SCAN+rVV10's, plus CCSD(T)'s difference from it on a capped cluster."], "members": [{"member": "Si(100)-(2×1), with one OH and one H on each dimer, and every OH on the same side of the row", "note": "0.8 per nm²; Hf bonded to the surface's O at 2.37 Å; counted from a metastable form of the clean slab; in r²SCAN+rVV10 its class is unchecked against measurements; in CCSD(T) its class is unchecked against measurements", "CCSD(T)-corrected": -1.33, "RPA+rSE": -1.39, "RPA": -1.14, "r²SCAN+rVV10": -1.25, "rev-vdW-DF2": -1.05, "RPBE-D3": -0.87, "HSE06-D3": -1.36, "ωB97M-V": -1.45}, {"member": "Si₀.₅Ge₀.₅(100), with OH on each dimer's Si and H on its Ge, on alternate sides of the row", "note": "0.8 per nm²; Hf bonded to the surface's O at 2.26 Å, hydrogen-bonded; in r²SCAN+rVV10 its class is unchecked against measurements; in RPA+rSE its class is unchecked against measurements", "RPA+rSE": -1.32, "RPA": -1.12, "r²SCAN+rVV10": -1.21, "rev-vdW-DF2": -1.05, "RPBE-D3": -1.0, "HSE06-D3": -1.36, "ωB97M-V": -1.36}, {"member": "Ge(100)-(2×1), with one OH and one H on each dimer, and every OH on the same side of the row", "note": "0.8 per nm²; Hf bonded to the surface's O at 2.26 Å; the search also met a lower product of a reaction, at -1.74 eV in r²SCAN+rVV10; in r²SCAN+rVV10 its class is unchecked against measurements; in RPA+rSE its class is unchecked against measurements", "RPA+rSE": -1.81, "RPA": -1.58, "r²SCAN+rVV10": -1.66, "rev-vdW-DF2": -1.42, "RPBE-D3": -1.21, "HSE06-D3": -1.77, "ωB97M-V": -1.87}], "agreement": {"margin": 0.05, "all methods": {"on_each_member's_sign": {"agree": 3, "disagree": 0}, "on_each_pair's_order": {"agree": 2, "disagree": 1}}, "RPA against RPA+rSE": {"on_each_member's_sign": {"agree": 3, "disagree": 0}, "on_each_pair's_order": {"agree": 2, "disagree": 0, "too_close_to_tell": 1}, "mean_difference": 0.227, "mean_absolute_difference_as_percent_of_the_mean_size": 15.0, "mean_absolute_difference_in_changes_between_members_as_percent_of_their_mean_size": 10.2}, "r²SCAN+rVV10 against RPA+rSE": {"on_each_member's_sign": {"agree": 3, "disagree": 0}, "on_each_pair's_order": {"agree": 2, "disagree": 0, "too_close_to_tell": 1}, "mean_difference": 0.133, "mean_absolute_difference_as_percent_of_the_mean_size": 8.8, "mean_absolute_difference_in_changes_between_members_as_percent_of_their_mean_size": 8.2}, "rev-vdW-DF2 against RPA+rSE": {"on_each_member's_sign": {"agree": 3, "disagree": 0}, "on_each_pair's_order": {"agree": 2, "disagree": 0, "too_close_to_tell": 1}, "mean_difference": 0.333, "mean_absolute_difference_as_percent_of_the_mean_size": 22.1, "mean_absolute_difference_in_changes_between_members_as_percent_of_their_mean_size": 24.5}, "RPBE-D3 against RPA+rSE": {"on_each_member's_sign": {"agree": 3, "disagree": 0}, "on_each_pair's_order": {"agree": 2, "disagree": 1}, "mean_difference": 0.48, "mean_absolute_difference_as_percent_of_the_mean_size": 31.9, "mean_absolute_difference_in_changes_between_members_as_percent_of_their_mean_size": 57.1}, "HSE06-D3 against RPA+rSE": {"on_each_member's_sign": {"agree": 3, "disagree": 0}, "on_each_pair's_order": {"agree": 2, "disagree": 0, "too_close_to_tell": 1}, "mean_difference": 0.01, "mean_absolute_difference_as_percent_of_the_mean_size": 2.4, "mean_absolute_difference_in_changes_between_members_as_percent_of_their_mean_size": 16.3}, "ωB97M-V against RPA+rSE": {"on_each_member's_sign": {"agree": 3, "disagree": 0}, "on_each_pair's_order": {"agree": 3, "disagree": 0}, "mean_difference": -0.0533, "mean_absolute_difference_as_percent_of_the_mean_size": 3.5, "mean_absolute_difference_in_changes_between_members_as_percent_of_their_mean_size": 4.1}}}]}